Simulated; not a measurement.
{"formula": "RaPtCm2O5", "space_group": "P4/mbm", "property": "orbital make-up of the electronic states", "method": {"name": "r²SCAN, with Löwdin's projections of the states", "program": "our DFT code", "known_error": "In our tests on 61 crystals, our DFT code and VASP agreed within 0.05 eV on a centre and 1 point on a share nine times in ten, but another choice of orbitals often changes a share by 10 to 60% of itself, and typically moves a centre by 0.1 eV, or by 0.3 for an early metal's d and 0.7 for a metal's p."}, "notes": ["Our DFT code projects the states on free atoms' orbitals, made orthogonal by Löwdin's method, and our own script averages over energy, so counts and shares are approximate.", "A shell's centre is the mean energy of the middle 80% of its filled states, over all its element's atoms, and its marks are the means around their 10% and 90% points. Its count includes its share of the bonds, so a formally empty shell has one too.", "What a shell has below the lowest energy that is counted, as in the 2s bands of N, O and F, is left out, so its count can be short.", "Energies are from the valence-band top, and states are counted down to −12 eV. A shell may have gaps between its marks, so its centre is a mean and needn't be a level. Weight in a distant band can pull a mark far out, and the centre too.", "In reality the 5f states of Cm are much changed by spin–orbit coupling and by correlation, which are left out, so their figures are only a rough guide.", "The shares of the highest filled and the lowest empty state are means over any states that are degenerate with them. Those within 0.3 eV can differ, since a flatter band nearby can outweigh that state.", "The rest of the states lies in shells that aren't named, such as most elements' outer s, or in no orbital, as between the atoms. Most metals' empty p shells aren't projected on, so their neighbours' counts and shares take in part of that weight.", "The empty d shell of Ra is projected on for the shares, and not for the counts.", "The d shells of Ra and Cm are wide enough to take in part of the neighbours' states, so their weight in the filled states can be too high.", "These states are calculated without spin–orbit coupling, which would split Pt 5d.", "The remaining notes are on the crystal's structure and ground state.", "Nearly all the compounds of Cm and Ra from which the hull is built are copies of like elements' compounds, so a missing competing phase is likelier than usual.", "The gap in r²SCAN is typically 20 to 30% too narrow, by our tests.", "With spin–orbit coupling a gap in r²SCAN is usually too narrow, so it needn't be nearer the real one than the gap without.", "r²SCAN can choose the wrong magnetic order, or give one to a crystal that really has none."], "caution": "The crystal's structure or ground state is in some doubt; see the notes after the results.", "structure": {"cell": {"a": 6.763, "c": 5.973}, "sites": [["Ra", "2a", 0, 0, 0], ["Pt", "2d", 0, 0.5, 0], ["Cm", "4h", 0.1745, 0.6745, 0.5], ["O", "2b", 0, 0, 0.5], ["O", "8k", 0.3614, 0.8614, 0.2558]], "relaxed_in": "r²SCAN", "starting_structure": "a guess, made by putting other elements into another crystal's structure, with its cell estimated from like compounds, by learned potentials and a fit to DFT's volumes"}, "values": {"filled_shells": {"Pt 5d": {"electrons_per_atom": 8.3, "centre_eV": -2.53, "lower_mark_eV": -5.6, "upper_mark_eV": -0.2}, "Cm 6d": {"electrons_per_atom": 1.2, "centre_eV": -3.41, "lower_mark_eV": -6.3, "upper_mark_eV": -1.1}, "Cm 5f": {"electrons_per_atom": 7.1, "centre_eV": -1.39, "lower_mark_eV": -2.7, "upper_mark_eV": -0.7}, "O 2p": {"electrons_per_atom": 4.9, "centre_eV": -3.03, "lower_mark_eV": -5.4, "upper_mark_eV": -0.6}}, "shares_within_0.3_eV_of_the_valence_band_top_percent": {"O 2p": 43, "Pt 5d": 37, "Cm 5f": 16, "Cm 6d": 2, "Ra 6d": 1, "the rest": 2}, "shares_within_0.3_eV_of_the_conduction_band_bottom_percent": {"Pt 5d": 36, "O 2p": 21, "Cm 5f": 18, "Cm 6d": 10, "Ra 6d": 4, "the rest": 10}, "shares_of_the_highest_filled_state_percent": {"O 2p": 45, "Pt 5d": 38, "Cm 5f": 13, "Ra 6d": 2, "Cm 6d": 1, "the rest": 1}, "shares_of_the_lowest_empty_state_percent": {"Pt 5d": 28, "Cm 5f": 24, "O 2p": 17, "Ra 6d": 13, "Cm 6d": 7, "the rest": 10}}, "ground_state": {"method": "r²SCAN", "program": "our DFT code", "energy_above_hull_meV_per_atom": 0, "magnetic_order": "antiferromagnetic"}, "notes_on_the_results": {"notes": ["The remaining notes are on the crystal's structure and ground state.", "The ground state's band edges weren't searched for again with spin–orbit coupling, so its gap with that may be too wide."]}, "run_times": {"this_property": ["Our DFT code, r²SCAN single point with density of states, 2 runs (36 atoms, 48 k-points, 320-point k-mesh for the density of states, spin-polarised): 52 s to 3.0 min each on 16 vCPUs.", "Of these, the runs added for the analysis of the shells (methods run: r²SCAN) used 49 vCPU-minutes.", "Of these, the runs added for the analysis of the band edges (methods run: r²SCAN) used 14 vCPU-minutes.", "A calculation may also rest on runs that weren't added for it."]}}